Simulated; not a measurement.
{"series": "Zn at the Σ5 (210)[001] symmetric tilt boundary of bcc metals", "what_changes": "the host", "about": "These values are gathered from the members' own records, and the series may have further members that aren't given here. A pair of members is compared in the methods that have both. The methods disagree on it if two put it in opposite orders, each by more than any stated margin, and it's otherwise too close to tell if one is within that margin. Signs are counted likewise. A percentage is null where the mean size is within the margin. Agreement between methods doesn't show that they're right.", "quantities": [{"quantity": "segregation energy, in eV: the guest's lowest form at the boundary less its lowest in the bulk, so negative where it's bound", "methods_and_checks": ["r²SCAN relaxations, from a learned potential's search, with the other methods as single points on those structures, scaled to their own lattices. They're at 0 K, with one guest in a small periodic cell. In our tests on 14 cases in metals, twice the area moved the lowest segregation energy by 0.04 eV on average (6% of the mean size, and at most 0.20 eV), and the change in the work of separation by 0.05 eV on average (5% of the mean size, and at most 0.39 eV). Harder searches on other potentials found a form over 0.05 eV lower, in the bulk or at the boundary, in none of 40 random cases, and on the faces in 1 of 40. This sort missed its lab check, of segregation energies in metals. Differences between guests' enthalpies in one metal were off by 0.43 eV, or 139% of their measured size. The median of three of our higher-energy boundaries stood for a polycrystal. Ours is the lowest site's energy at 0 K, while a measurement is made hot, and averages over many sites."], "members": [{"member": "Mo", "r²SCAN": -0.63, "PBEsol": -0.56, "RPBE": -0.52}, {"member": "W", "r²SCAN": -1.27, "PBEsol": -1.13, "RPBE": -1.08}], "agreement": {"margin": 0.05, "all methods": {"on_each_member's_sign": {"agree": 2, "disagree": 0}, "on_each_pair's_order": {"agree": 1, "disagree": 0}}, "PBEsol against r²SCAN": {"on_each_member's_sign": {"agree": 2, "disagree": 0}, "on_each_pair's_order": {"agree": 1, "disagree": 0}, "mean_difference": 0.105, "mean_absolute_difference_as_percent_of_the_mean_size": 11.1, "mean_absolute_difference_in_changes_between_members_as_percent_of_their_mean_size": 10.9}, "RPBE against r²SCAN": {"on_each_member's_sign": {"agree": 2, "disagree": 0}, "on_each_pair's_order": {"agree": 1, "disagree": 0}, "mean_difference": 0.15, "mean_absolute_difference_as_percent_of_the_mean_size": 15.8, "mean_absolute_difference_in_changes_between_members_as_percent_of_their_mean_size": 12.5}}}, {"quantity": "change in the ideal work of separation, in eV for each guest, when the boundary is parted into two free faces, with the guest in its lowest form on or just under either face", "methods_and_checks": ["r²SCAN relaxations, from a learned potential's search, with the other methods as single points on those structures, scaled to their own lattices. They're at 0 K, with one guest in a small periodic cell. In our tests on 14 cases in metals, twice the area moved the lowest segregation energy by 0.04 eV on average (6% of the mean size, and at most 0.20 eV), and the change in the work of separation by 0.05 eV on average (5% of the mean size, and at most 0.39 eV). Harder searches on other potentials found a form over 0.05 eV lower, in the bulk or at the boundary, in none of 40 random cases, and on the faces in 1 of 40. This sort passed its lab check, of the sign of a guest's effect on cohesion in metals. Most of those measurements are loose, and the size of the change is unchecked."], "members": [{"member": "Mo", "r²SCAN": -1.23, "PBEsol": -1.3, "RPBE": -1.32}, {"member": "W", "note": "Relaxed again without the guest, the host of the lowest form on the faces ends in another form, 0.11 eV below the clean parted cell in r²SCAN. The guest's energies there count from that host. If it takes that form only once the guest has gone, they're too high by as much.", "r²SCAN": -1.31, "PBEsol": -1.33, "RPBE": -1.39}], "agreement": {"margin": 0.05, "all methods": {"on_each_member's_sign": {"agree": 2, "disagree": 0}, "on_each_pair's_order": {"agree": 0, "disagree": 0, "too_close_to_tell": 1}}, "PBEsol against r²SCAN": {"on_each_member's_sign": {"agree": 2, "disagree": 0}, "on_each_pair's_order": {"agree": 0, "disagree": 0, "too_close_to_tell": 1}, "mean_difference": -0.045, "mean_absolute_difference_as_percent_of_the_mean_size": 3.5, "mean_absolute_difference_in_changes_between_members_as_percent_of_their_mean_size": 62.5}, "RPBE against r²SCAN": {"on_each_member's_sign": {"agree": 2, "disagree": 0}, "on_each_pair's_order": {"agree": 1, "disagree": 0}, "mean_difference": -0.085, "mean_absolute_difference_as_percent_of_the_mean_size": 6.7, "mean_absolute_difference_in_changes_between_members_as_percent_of_their_mean_size": 12.5}}}]}